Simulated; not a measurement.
{"property": "segregation of a dopant, solute or vacancy to a planar fault", "host": "Mo", "host_structure": "bcc", "fault": "top of the slip by 1/2[1 1 -1] on (1 1 2)", "guest": "Be on a site of Mo", "series": ["Guests on sites of Mo at the top of the slip by 1/2[1 1 -1] on (1 1 2) in bcc Mo"], "definition": "A segregation energy is that of the cell with the guest at a site, less that with it at the reference, 11.0 Å from the fault's middle. A negative one means that the fault binds the guest. The crystal has slipped by 0.43 of the vector, where its energy is highest, so a negative one lowers the barrier to slip.", "method": "r²SCAN, with plane waves and PAW, in a fixed periodic cell of 102 sites, in which the faults lie 22 Å apart and the guest 8.9 Å from its images. The learned potential PET-MAD, which knows no charge, relaxed 15 starts, with the guest or its neighbours pushed off each site. r²SCAN relaxed every atom, from each ideal site, keeping each start's symmetry, with each atomic plane's centre held sideways. The plane waves faded out smoothly about a cutoff of 450 eV, with Gaussian smearing of 0.2 eV, and energies are taken to zero width. It was relaxed on 4×4×1 k-points, and its energy is on 7×7×2. The DFT code's search for lower electronic states ran on each final structure, on the coarser mesh, and included magnetic ones. PBEsol and RPBE repeated the main sites as single points on r²SCAN's structures, at 300 and 300 eV. The structures were scaled by 0.993 for PBEsol and 1.008 for RPBE, which brings the pure host to that functional's own volume. There is no spin–orbit coupling, and no vibration or temperature. Neighbours are listed out to 3.33 Å, or to 1.22 times the nearest one's distance if that is more.", "known_errors": "These segregation energies haven't been checked against measurements. Wider or longer cells, or denser k-meshes, moved the energies of ten substitutional solutes in nonmagnetic elemental metals by 0.005 eV (5%) on average, and at most by 0.02. Larger cells weren't tried in compounds. A search with three times the starts and no symmetry changed one of 13 cases drawn at random, none of them an interstitial, by over 0.01 eV. That was Ni in TiN, by 0.06, which can leave its site in several directions. A metal's expansion is an estimate, corrected by the finer mesh's stress and a guessed stiffness, and can differ by 0.05 Å from its relaxed structure's.", "segregation_energy_on_the_site_nearest_the_fault's_middle_eV": {"r2SCAN": -0.759, "PBEsol": -0.696, "RPBE": -0.682}, "agreement": "The methods agree on the sign. They span 0.077, or 11% of their mean size.", "sites": [{"height_ang": -0.75, "segregation_energy_eV": {"r2SCAN": -0.759, "PBEsol": -0.696, "RPBE": -0.682}, "r2SCAN": {"without_the_guest": {"neighbours_ang": "2 Mo at 2.701, 3 Mo at 2.724, 2 Mo at 2.729, 1 Mo at 2.857, 3 Mo at 3.147", "bader_charge_e": -0.03}, "neighbours_ang": "1 Mo at 2.527, 1 Mo at 2.555, 2 Mo at 2.575, 2 Mo at 2.647, 1 Mo at 2.718, 1 Mo at 2.865, 1 Mo at 2.997, 2 Mo at 3.037", "move_off_the_site_ang": 0.25, "bader_charge_e": 0.82, "segregation_on_the_coarser_mesh_eV": -0.765}}, {"height_ang": -2.03, "segregation_energy_eV": {"r2SCAN": -0.218, "PBEsol": -0.162, "RPBE": -0.166}, "r2SCAN": {"without_the_guest": {"neighbours_ang": "1 Mo at 2.715, 4 Mo at 2.727, 2 Mo at 2.730, 1 Mo at 2.857, 1 Mo at 3.139, 4 Mo at 3.150", "bader_charge_e": 0.02}, "neighbours_ang": "2 Mo at 2.650, 2 Mo at 2.705, 2 Mo at 2.736, 1 Mo at 2.779, 1 Mo at 2.800, 3 Mo at 3.057, 2 Mo at 3.135", "move_off_the_site_ang": 0.08, "bader_charge_e": 0.66, "segregation_on_the_coarser_mesh_eV": -0.217}}, {"height_ang": -3.32, "segregation_energy_eV": {"r2SCAN": 0.054}, "r2SCAN": {"without_the_guest": {"neighbours_ang": "1 Mo at 2.715, 3 Mo at 2.722, 4 Mo at 2.730, 1 Mo at 3.139, 3 Mo at 3.145, 2 Mo at 3.152", "bader_charge_e": 0.01}, "neighbours_ang": "1 Mo at 2.686, 1 Mo at 2.710, 1 Mo at 2.716, 1 Mo at 2.724, 3 Mo at 2.737, 1 Mo at 2.741, 2 Mo at 3.057, 2 Mo at 3.087, 2 Mo at 3.114", "move_off_the_site_ang": 0.03, "bader_charge_e": 0.69, "segregation_on_the_coarser_mesh_eV": 0.05}}, {"height_ang": -9.74, "segregation_energy_eV": {"r2SCAN": -0.017}, "r2SCAN": {"without_the_guest": {"neighbours_ang": "7 Mo at 2.728, 1 Mo at 2.732, 5 Mo at 3.150, 1 Mo at 3.154", "bader_charge_e": 0.0}, "neighbours_ang": "1 Mo at 2.719, 2 Mo at 2.726, 3 Mo at 2.730, 2 Mo at 2.734, 1 Mo at 3.089, 2 Mo at 3.096, 2 Mo at 3.102, 1 Mo at 3.105", "move_off_the_site_ang": 0.01, "bader_charge_e": 0.71, "segregation_on_the_coarser_mesh_eV": -0.051}}, {"height_ang": -11.03, "role": "the reference", "stands_at_eV": 0.0, "r2SCAN": {"without_the_guest": {"neighbours_ang": "8 Mo at 2.729, 6 Mo at 3.150", "bader_charge_e": 0.0}, "neighbours_ang": "2 Mo at 2.720, 4 Mo at 2.730, 2 Mo at 2.735, 2 Mo at 3.092, 4 Mo at 3.100", "move_off_the_site_ang": 0.0, "bader_charge_e": 0.7}}], "relaxation_volume_at_the_reference_from_the_cell's_pressure_r2SCAN_ang3": -4.8, "clean_fault_r2SCAN": {"energy_mJ_per_m2": 1591, "expansion_along_the_normal_ang": 0.18, "volume_for_each_site_ang3": 15.77}, "perfect_crystal_r2SCAN": {"space_group": "Im-3m (229)", "unstrained_cell_to_which_the_indices_refer": {"a_ang": 3.151, "b_ang": 3.151, "c_ang": 3.151, "alpha": 90.0, "beta": 90.0, "gamma": 90.0}, "bulk_modulus_at_fixed_shape_and_sites_GPa": 272}, "structures_r2SCAN": {"about": "The atoms are those nearest the guest, in Å from it, with z along the fault's normal.", "cell_ang": [[0.0, -8.912, 0.0], [8.186, 4.456, 0.0], [0.646, -2.228, 22.051]], "at_a_height_of_-0.75_ang": ["Be 0.000 0.000 0.000", "Mo 0.975 0.000 -2.331", "Mo -2.543 -0.002 0.249", "Mo -0.816 -2.225 -1.004", "Mo -0.818 2.226 -1.004", "Mo -0.192 2.075 1.629", "Mo -0.206 -2.080 1.626", "Mo 2.707 0.004 0.242", "Mo -1.722 0.001 -2.290", "Mo 0.706 -0.001 2.913", "Mo 1.856 -2.189 -0.990", "Mo 1.859 2.189 -0.989", "Mo -2.041 0.000 3.061", "Mo 2.551 -2.260 1.756", "Mo 2.550 2.264 1.758", "Mo -2.929 2.187 1.734", "Mo -2.930 -2.186 1.736", "Mo 0.070 2.239 -3.578", "Mo 0.069 -2.239 -3.579", "Mo -3.555 -2.235 -1.018", "Mo -3.558 2.236 -1.015", "Mo 3.691 0.000 -2.304", "Mo 0.131 4.453 0.304", "Mo 3.447 -0.001 2.997", "Mo -1.095 2.225 4.274", "Mo -1.095 -2.225 4.275", "Mo -0.845 -0.001 -4.875", "Mo -2.658 2.230 -3.573", "Mo -2.660 -2.229 -3.573"], "at_the_reference": ["Be 0.000 0.000 0.000", "Mo 0.903 0.001 -2.566", "Mo -0.903 -0.001 2.566", "Mo 0.902 2.236 1.279", "Mo -0.902 -2.236 -1.279", "Mo 0.903 -2.237 1.281", "Mo -0.903 2.237 -1.281", "Mo 2.735 0.000 0.001", "Mo -2.735 0.000 -0.001", "Mo 1.791 0.000 2.520", "Mo -1.791 0.000 -2.520", "Mo 1.801 -2.187 -1.259", "Mo -1.801 2.187 1.259", "Mo 1.802 2.186 -1.258", "Mo -1.802 -2.186 1.258", "Mo 3.628 -2.228 1.284", "Mo -3.628 2.228 -1.284", "Mo 3.628 2.229 1.285", "Mo -3.628 -2.229 -1.285", "Mo 0.000 -2.233 -3.848", "Mo 0.000 2.233 3.848", "Mo 0.001 2.233 -3.849", "Mo -0.001 -2.233 3.849", "Mo -3.642 0.000 2.564", "Mo 3.642 0.000 -2.564", "Mo 0.000 -4.456 0.000"]}, "run_times": ["r²SCAN relaxation of the perfect crystal, in the DFT code (1 atoms): 13 s on 8 vCPUs (AMD EPYC).", "r²SCAN single points of the perfect crystal, in the DFT code, in which at least one calculation stopped for want of memory (17 atoms): 650 s on 8 vCPUs (AMD EPYC).", "r²SCAN relaxations and single points along a slip, in the DFT code, 2 runs (17 atoms): 301 to 2,166 s each on 16 vCPUs (AMD EPYC).", "a search of a guest's sites and forms on the learned potential PET-MAD (102 atoms): 37 s on 16 vCPUs (AMD EPYC).", "r²SCAN runs of the wide cell without a guest, in the DFT code, 2 runs (102 atoms): 207 to 820 s each on 16 vCPUs (AMD EPYC, AMD EPYC 9755).", "r²SCAN relaxation and single point of a guest at one site, in the DFT code, 5 runs (102 atoms): 2,045 to 3,040 s each on 16 vCPUs (Intel Xeon, Intel Xeon 6975P-C).", "PBEsol search for the perfect crystal's volume, in the DFT code (1 atoms): 5 s on 8 vCPUs (AMD EPYC).", "PBEsol single points on r²SCAN's structures, in the DFT code, 3 runs (102 atoms): 533 to 638 s each on 16 vCPUs (Intel Xeon 6975P-C).", "RPBE search for the perfect crystal's volume, in the DFT code (1 atoms): 6 s on 8 vCPUs (AMD EPYC).", "RPBE single points on r²SCAN's structures, in the DFT code, 3 runs (102 atoms): 532 to 646 s each on 16 vCPUs (Intel Xeon 6975P-C)."]}